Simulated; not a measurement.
{"material": "Pm-3m YMg(100) on Pm-3m ScF₃(100)", "family": "metals on semiconductors and insulators", "design": {"substrate": "ScF3", "film": "YMg", "fit": 1}, "method": "One abrupt interface between two stoichiometric slabs in vacuum, at 0 K, with the film strained to the substrate. Indices are on the axes of each space group's standard setting. Each crystal was relaxed beforehand in r²SCAN+rVV10 in VASP. The learned potential PET-MAD ranked its faces and endings, and with D3 chose the arrangement, and but for magnetic metals and some other magnets set the film's thinning and inner displacements and each slab's far face, which DFT holds as they are. r²SCAN+rVV10 in our DFT code (PAW, 480 eV, dipole correction) relaxed up to 6 Å on each side of the interface, and the same atoms of each slab alone, for up to three pairs of endings. The values are those of the pair with the highest work of separation less the cost of its two cuts, which is the potential's less what the bare slabs gain in DFT. Band edges are those of the unstrained bulk crystals in HSE06, plus any spin–orbit shift from r²SCAN in VASP, lined up by the atoms' potentials in each slab's middle, and followed to the interface along any field there.", "check_against_measurements": {"summary": "The barriers were compared with published measurements on 249 pairs, whatever face was measured and with a pair's two barriers related by its measured gap, and were 0.45 eV off for electrons and 0.53 for holes (root mean square), with the largest misses on wide gaps. Their differences between two substrates under one metal beat predicting none, though for electrons only narrowly without the gaps of over 5 eV, but those between two metals on one substrate didn't: they were 0.44 eV off against 0.38, though 70% of those measured at 0.2 eV or more had the right sign. The works were compared with those of 62 pairs, mostly from liquid drops on ceramics or glass and then raised by 28% (the median by which the solid metals' calculated surface energies exceed their liquids' measured surface tensions), and were 0.76 J/m² too high on average, most of all on nitrides, SiC and diamond, and their differences were worse than predicting none (1.04 against 0.54 J/m²). The dipole is unchecked. Where two metals' barriers were calculated to differ by 0.65 eV or more, the measured difference was typically a third of that, so a ranking of metals is the calculation's, and may not hold in real contacts. The 25 electron barriers that were calculated at 0.6 eV or less, with 1.5 eV or more for holes, were 0.5 eV too low on average. About a fifth of the library was added after this comparison: most of its magnets, ordered alloys and semimetals, every crystal of over 24 atoms, and those with Pr, Nd or a noble gas. Eleven electron barriers with those metals, seven of them Cr's, were then 0.77 eV off, or 0.43 without Cr on BN, which was 2.2 eV too low. Three more were stopped unfinished.", "properties": {"electron barrier": {"bar": "missed, with an error in a change of substrate of 0.63 eV, against a bar of 0.40 and 1.31 for predicting no change", "least_change_taken_as_resolved": "0.65 eV"}, "hole barrier": {"bar": "missed, with an error in a change of substrate of 0.80 eV, against a bar of 0.40 and 1.71 for predicting no change", "least_change_taken_as_resolved": "0.8 eV"}}, "failed": {"a barrier's change between two metals on one substrate": "an error of 0.44 eV, against a bar of 0.40 and 0.38 for predicting no change", "work of separation": "an error in a change of 1.04 J/m², against a bar of 0.45 and 0.54 for predicting no change"}}, "known_limit": "Against measurements of liquid metals on crystals with a gap, this method's works of separation did worse than predicting no change. They are those of ideal, clean faces, and can be many times the measured ones, above all on diamond, SiC and nitrides.", "warnings": ["Nothing tests how far the two crystals would react in time, or whether this interface could be grown. Other faces, endings or oxygen contents can give very different values."], "caution": "Some of these results are doubtful; see the notes after them.", "substrate": {"formula": "ScF3", "space_group": "Pm-3m", "lattice_lengths_A": [4.032, 4.032, 4.032], "face": "(100)", "cells_in_the_ending": 2, "outer_planes_before_relaxing": "F, Sc₂F₄ at 2.0 Å", "on_the_relaxed_bare_face": "each element's outermost atom lies at a depth of 0.0 Å for F and 1.8 Å for Sc", "hse06_gap_eV": 8.79, "r2scan_rvv10_gap_without_spin_orbit_coupling_eV": 6.98, "spin_orbit_coupling_included": false, "bare_ionisation_energy_eV": 11.95, "bare_electron_affinity_eV": 3.15}, "film": {"formula": "YMg", "space_group": "Pm-3m", "lattice_lengths_A": [3.802, 3.802, 3.802], "face": "(100)", "cells_in_the_ending": 1, "outer_planes_before_relaxing": "Y, Mg at 1.9 Å", "on_the_relaxed_bare_face": "each element's outermost atom lies at a depth of 0.0 Å for Y and 1.8 Å for Mg", "note": "The lattice lengths are the unstrained crystal's, and the bare levels the strained film's.", "bare_work_function_eV": 3.03}, "fit": "9 cells of YMg(100) on 8 of ScF₃(100), with [001] along [011], in 130.0 Å² and 232 atoms; the film is strained by +0.0% and +0.0% in the plane and +0.1% along its normal", "values": {"electron_barrier_eV": 0.93, "hole_barrier_eV": 7.86, "work_of_separation_J_per_m2": 0.9, "shortest_distance_across_A": 2.29, "interface_dipole_eV": -1.05}, "standard_errors": {}, "definitions": {"electron_barrier_eV": "The substrate's conduction edge less the Fermi level.", "hole_barrier_eV": "The Fermi level less the substrate's valence edge.", "work_of_separation_J_per_m2": "The energy to part the interface into two relaxed slabs, with the film still strained.", "shortest_distance_across_A": "The shortest distance between an atom of the substrate and one of the film.", "interface_dipole_eV": "How far joining raises the film's levels against the substrate's, from where a common vacuum level puts them."}, "search": ["the learned potential PET-MAD, with D3's dispersion, relaxed 32 placings of 2 pairs of endings, and has a work of separation of 1.22 J/m² for this one", "ScF₃(100) is made neutral by a partly filled outer plane, and ends, before relaxing and in 2 cells of its face, in F, Sc₂F₄ at 2.0 Å", "YMg ends, before relaxing and in one cell of its face, in Y, Mg at 1.9 Å"], "other_endings": ["in the same DFT with YMg ending in Mg, Y at 1.9 Å, which ranks 0.32 J/m² behind: electron barrier 1.07 eV, hole barrier 7.72 eV, dipole −0.64 eV and work of separation 0.58 J/m², with a bare work function of 3.58 eV for YMg and Mg–F nearest across (its joined cell's furthest atom, of F, moved 0.35 Å)"], "bonding": "shortest distance across 2.29 Å (Y–F, the film's atom first); contacts within 1.17 times their covalent radii and 0.7 Å of both atoms' shortest: Y–F 10.8 per nm² at 2.29–2.85 Å, Y–Sc 1.5 per nm² at 3.31–3.58 Å", "structure": {"cell_A": [[8.063, 8.063, 0.0], [-8.063, 8.063, 0.0], [0.0, 0.0, 48.0]], "symbols": "F Sc F F Sc F F F F Sc F F Sc F F F F Sc F F Sc F F F F Sc F F Sc F F F F Sc F F Sc F F F F Sc F F Sc F F F F Sc F F Sc F F F F Sc F F Sc F F F F Sc F F Sc F F F F Sc F F Sc F F F F Sc F F Sc F F F F Sc F F Sc F F F F Sc F F Sc F F F F Sc F F Sc F F F F Sc F F Sc F F F F Sc F F Sc F F F F Sc F F Sc F F F F Sc F F Sc F F F F Sc F F Sc F F F F Sc F F Sc F F F Mg Y Mg Y Mg Y Mg Y Mg Y Mg Y Mg Y Mg Y Mg Y Mg Y Mg Y Mg Y Mg Y Mg Y Mg Y Mg Y Mg Y Mg Y Mg Y Mg Y Mg Y Mg Y Mg Y Mg Y Mg Y Mg Y Mg Y Mg Y Mg Y Mg Y Mg Y Mg Y Mg Y Mg Y Mg Y Mg Y", "substrate_atoms": 160, "positions_from_the_learned_potential_A": [[0.01, 0.03, 6.71], [-0.0, 16.13, 8.53], [1.97, 4.04, 8.62], [-0.02, 6.0, 8.61], [-0.0, 4.03, 8.84], [-1.97, 4.02, 8.64], [0.01, 2.06, 8.64], [8.06, 8.07, 10.73], [0.0, 4.04, 10.76], [0.0, 0.0, 12.75], [2.02, 4.03, 12.75], [-0.0, 6.05, 12.75], [0.0, 4.03, 12.75], [-2.02, 4.03, 12.75], [0.0, 2.02, 12.75], [0.0, 0.0, 14.77], [0.0, 4.03, 14.77], [0.0, 0.0, 16.78], [2.02, 4.03, 16.78], [-0.0, 6.05, 16.78], [0.0, 4.03, 16.78], [-2.02, 4.03, 16.78], [0.0, 2.02, 16.78], [0.0, 0.0, 18.8], [0.0, 4.03, 18.8], [0.0, 0.0, 20.81], [2.02, 4.03, 20.81], [-0.0, 6.05, 20.81], [0.0, 4.03, 20.81], [-2.02, 4.03, 20.81], [0.0, 2.02, 20.81], [0.23, 0.23, 22.87], [-0.18, 3.85, 22.89], [8.06, 8.06, 24.85], [1.97, 3.99, 24.83], [-0.02, 6.05, 24.69], [0.0, 4.04, 24.8], [-2.0, 3.87, 25.43], [0.13, 2.03, 25.5], [0.16, 4.61, 26.81], [-4.02, 4.06, 6.71], [4.03, 12.09, 8.53], [-2.07, 8.07, 8.62], [-4.05, 10.03, 8.61], [-4.03, 8.06, 8.84], [-6.0, 8.05, 8.64], [-4.03, 6.1, 8.64], [4.03, 12.1, 10.73], [-4.03, 8.07, 10.76], [4.03, 12.09, 12.75], [-2.02, 8.06, 12.75], [-4.03, 10.08, 12.75], [-4.03, 8.06, 12.75], [-6.05, 8.06, 12.75], [-4.03, 6.05, 12.75], [4.03, 12.09, 14.77], [-4.03, 8.06, 14.77], [4.03, 12.09, 16.78], [-2.02, 8.06, 16.78], [-4.03, 10.08, 16.78], [-4.03, 8.06, 16.78], [-6.05, 8.06, 16.78], [-4.03, 6.05, 16.78], [4.03, 12.09, 18.8], [-4.03, 8.06, 18.8], [4.03, 12.09, 20.81], [-2.02, 8.06, 20.81], [-4.03, 10.08, 20.81], [-4.03, 8.06, 20.81], [-6.05, 8.06, 20.81], [-4.03, 6.05, 20.81], [4.01, 12.07, 23.18], [-4.24, 7.89, 22.88], [3.94, 12.02, 25.26], [-2.02, 8.03, 24.65], [-4.06, 10.04, 24.84], [-4.02, 8.07, 24.8], [-6.03, 8.22, 25.51], [-4.21, 6.07, 25.44], [-3.41, 8.2, 26.79], [4.04, 4.06, 6.71], [-4.03, 12.09, 8.53], [6.0, 8.07, 8.62], [4.01, 10.03, 8.61], [4.03, 8.06, 8.84], [2.06, 8.05, 8.64], [4.04, 6.1, 8.64], [4.03, 4.03, 10.73], [4.04, 8.07, 10.76], [-4.03, 12.09, 12.75], [6.05, 8.06, 12.75], [4.03, 10.08, 12.75], [4.03, 8.06, 12.75], [2.02, 8.06, 12.75], [4.03, 6.05, 12.75], [-4.03, 12.09, 14.77], [4.03, 8.06, 14.77], [-4.03, 12.09, 16.78], [6.05, 8.06, 16.78], [4.03, 10.08, 16.78], [4.03, 8.06, 16.78], [2.02, 8.06, 16.78], [4.03, 6.05, 16.78], [-4.03, 12.09, 18.8], [4.03, 8.06, 18.8], [-4.03, 12.09, 20.81], [6.05, 8.06, 20.81], [4.03, 10.08, 20.81], [4.03, 8.06, 20.81], [2.02, 8.06, 20.81], [4.03, 6.05, 20.81], [-4.09, 12.04, 22.83], [3.86, 8.25, 22.85], [4.0, 4.01, 24.84], [6.07, 8.25, 24.54], [3.93, 9.92, 25.52], [4.07, 7.99, 24.74], [2.07, 7.95, 25.24], [4.04, 6.02, 24.69], [4.73, 7.64, 26.7], [0.01, 8.1, 6.71], [-0.0, 8.06, 8.53], [1.97, 12.11, 8.62], [-0.02, 14.06, 8.61], [-0.0, 12.09, 8.84], [-1.97, 12.08, 8.64], [0.01, 10.13, 8.64], [-0.01, 8.07, 10.73], [0.0, 12.1, 10.76], [0.0, 8.06, 12.75], [2.02, 12.09, 12.75], [-0.0, 14.11, 12.75], [-0.0, 12.09, 12.75], [-2.02, 12.09, 12.75], [0.0, 10.08, 12.75], [0.0, 8.06, 14.77], [-0.0, 12.09, 14.77], [0.0, 8.06, 16.78], [2.02, 12.09, 16.78], [-0.0, 14.11, 16.78], [-0.0, 12.09, 16.78], [-2.02, 12.09, 16.78], [0.0, 10.08, 16.78], [0.0, 8.06, 18.8], [-0.0, 12.09, 18.8], [0.0, 8.06, 20.81], [2.02, 12.09, 20.81], [-0.0, 14.11, 20.81], [-0.0, 12.09, 20.81], [-2.02, 12.09, 20.81], [0.0, 10.08, 20.81], [0.15, 8.19, 22.87], [0.19, 11.94, 22.84], [0.01, 8.09, 24.88], [1.85, 12.01, 25.53], [0.18, 14.15, 24.55], [-0.08, 12.15, 24.74], [-2.04, 12.11, 24.69], [-0.09, 10.13, 25.18], [-0.44, 12.79, 26.7], [3.76, 11.84, 41.29], [1.07, 11.84, 39.35], [3.76, 11.84, 37.44], [1.07, 11.84, 35.56], [3.76, 11.84, 33.66], [1.09, 11.85, 31.8], [3.79, 11.86, 29.96], [1.22, 11.92, 28.0], [-1.61, 6.46, 41.29], [-4.3, 6.46, 39.35], [-1.62, 6.46, 37.44], [-4.31, 6.46, 35.56], [-1.62, 6.46, 33.66], [-4.32, 6.44, 31.82], [-1.65, 6.41, 29.92], [-4.22, 6.37, 27.96], [1.07, 9.15, 41.29], [-1.62, 9.15, 39.35], [1.07, 9.15, 37.44], [-1.62, 9.15, 35.56], [1.07, 9.15, 33.66], [-1.62, 9.15, 31.75], [1.12, 9.19, 29.83], [-1.59, 8.99, 28.0], [6.45, 9.15, 41.29], [3.76, 9.15, 39.35], [6.45, 9.15, 37.44], [3.76, 9.15, 35.56], [6.45, 9.15, 33.66], [3.78, 9.17, 31.8], [6.5, 9.2, 29.81], [3.84, 9.29, 28.0], [1.07, 3.77, 41.29], [-1.62, 3.77, 39.35], [1.07, 3.77, 37.44], [-1.62, 3.77, 35.56], [1.07, 3.77, 33.66], [-1.64, 3.76, 31.83], [0.98, 3.7, 29.96], [-1.71, 3.85, 27.96], [3.76, 6.46, 41.29], [1.07, 6.46, 39.35], [3.76, 6.46, 37.44], [1.07, 6.46, 35.56], [3.76, 6.46, 33.66], [1.07, 6.46, 31.74], [3.71, 6.57, 29.89], [0.93, 6.49, 27.95], [1.07, 14.52, 41.29], [6.45, 6.46, 39.35], [1.07, 14.52, 37.44], [6.45, 6.46, 35.56], [1.07, 14.52, 33.66], [6.44, 6.46, 31.7], [1.12, 14.57, 29.82], [6.49, 6.51, 27.81], [-4.3, 9.15, 41.29], [1.07, 1.08, 39.35], [-4.3, 9.15, 37.44], [1.07, 1.09, 35.56], [-4.31, 9.15, 33.66], [1.06, 1.07, 31.8], [-4.39, 9.06, 29.95], [1.01, 1.02, 27.76], [-1.61, 11.84, 41.29], [3.76, 3.77, 39.35], [-1.62, 11.84, 37.44], [3.76, 3.77, 35.56], [-1.62, 11.84, 33.66], [3.76, 3.78, 31.76], [-1.51, 11.8, 29.91], [3.77, 3.78, 28.35]], "relaxed_positions_A": [[0.01, 0.03, 6.71], [-0.0, 16.13, 8.53], [1.97, 4.04, 8.62], [-0.02, 6.0, 8.61], [-0.0, 4.03, 8.84], [-1.97, 4.02, 8.64], [0.01, 2.06, 8.64], [8.06, 8.07, 10.73], [0.0, 4.04, 10.76], [0.0, 0.0, 12.75], [2.02, 4.03, 12.75], [0.0, 6.05, 12.75], [0.0, 4.03, 12.75], [-2.02, 4.03, 12.75], [0.0, 2.02, 12.75], [0.0, 0.0, 14.77], [0.0, 4.03, 14.77], [0.0, 0.0, 16.78], [2.02, 4.03, 16.78], [0.0, 6.05, 16.78], [0.0, 4.03, 16.78], [-2.02, 4.03, 16.78], [0.0, 2.02, 16.78], [0.0, 0.0, 18.8], [0.0, 4.03, 18.8], [0.0, 0.0, 20.81], [2.02, 4.03, 20.81], [0.0, 6.05, 20.81], [0.0, 4.03, 20.81], [-2.02, 4.03, 20.81], [0.0, 2.02, 20.81], [0.2, 0.2, 22.8], [-0.18, 3.86, 22.83], [8.08, 8.08, 24.85], [1.99, 4.05, 24.71], [-0.01, 6.07, 24.55], [0.03, 4.07, 24.79], [-2.01, 3.88, 25.35], [0.16, 2.06, 25.35], [0.1, 4.69, 26.73], [-4.02, 4.06, 6.71], [4.03, 12.09, 8.53], [-2.07, 8.07, 8.62], [-4.05, 10.03, 8.61], [-4.03, 8.06, 8.84], [-6.0, 8.05, 8.64], [-4.03, 6.1, 8.64], [4.03, 12.1, 10.73], [-4.03, 8.07, 10.76], [4.03, 12.09, 12.75], [-2.02, 8.06, 12.75], [-4.03, 10.08, 12.75], [-4.03, 8.06, 12.75], [-6.05, 8.06, 12.75], [-4.03, 6.05, 12.75], [4.03, 12.09, 14.77], [-4.03, 8.06, 14.77], [4.03, 12.09, 16.78], [-2.02, 8.06, 16.78], [-4.03, 10.08, 16.78], [-4.03, 8.06, 16.78], [-6.05, 8.06, 16.78], [-4.03, 6.05, 16.78], [4.03, 12.09, 18.8], [-4.03, 8.06, 18.8], [4.03, 12.09, 20.81], [-2.02, 8.06, 20.81], [-4.03, 10.08, 20.81], [-4.03, 8.06, 20.81], [-6.05, 8.06, 20.81], [-4.03, 6.05, 20.81], [4.02, 12.08, 23.02], [-4.21, 7.88, 22.83], [3.96, 12.02, 25.19], [-2.0, 8.06, 24.55], [-4.01, 10.06, 24.71], [-3.99, 8.09, 24.78], [-6.01, 8.22, 25.34], [-4.19, 6.06, 25.35], [-3.38, 8.16, 26.73], [4.04, 4.06, 6.71], [-4.03, 12.09, 8.53], [6.0, 8.07, 8.62], [4.01, 10.03, 8.61], [4.03, 8.06, 8.84], [2.06, 8.05, 8.64], [4.04, 6.1, 8.64], [4.03, 4.03, 10.73], [4.04, 8.07, 10.76], [-4.03, 12.09, 12.75], [6.05, 8.06, 12.75], [4.03, 10.08, 12.75], [4.03, 8.06, 12.75], [2.02, 8.06, 12.75], [4.03, 6.05, 12.75], [-4.03, 12.09, 14.77], [4.03, 8.06, 14.77], [-4.03, 12.09, 16.78], [6.05, 8.06, 16.78], [4.03, 10.08, 16.78], [4.03, 8.06, 16.78], [2.02, 8.06, 16.78], [4.03, 6.05, 16.78], [-4.03, 12.09, 18.8], [4.03, 8.06, 18.8], [-4.03, 12.09, 20.81], [6.05, 8.06, 20.81], [4.03, 10.08, 20.81], [4.03, 8.06, 20.81], [2.02, 8.06, 20.81], [4.03, 6.05, 20.81], [-4.09, 12.03, 22.78], [3.91, 8.29, 22.8], [4.02, 4.03, 24.87], [6.09, 8.21, 24.45], [3.93, 9.94, 25.45], [4.1, 7.98, 24.72], [2.08, 7.97, 25.01], [4.09, 6.03, 24.52], [4.74, 7.66, 26.62], [0.01, 8.1, 6.71], [-0.0, 8.06, 8.53], [1.97, 12.11, 8.62], [-0.02, 14.06, 8.61], [-0.0, 12.09, 8.84], [-1.97, 12.08, 8.64], [0.01, 10.13, 8.64], [-0.01, 8.07, 10.73], [0.0, 12.1, 10.76], [0.0, 8.06, 12.75], [2.02, 12.09, 12.75], [0.0, 14.11, 12.75], [0.0, 12.09, 12.75], [-2.02, 12.09, 12.75], [0.0, 10.08, 12.75], [0.0, 8.06, 14.77], [0.0, 12.09, 14.77], [0.0, 8.06, 16.78], [2.02, 12.09, 16.78], [0.0, 14.11, 16.78], [0.0, 12.09, 16.78], [-2.02, 12.09, 16.78], [0.0, 10.08, 16.78], [0.0, 8.06, 18.8], [0.0, 12.09, 18.8], [0.0, 8.06, 20.81], [2.02, 12.09, 20.81], [0.0, 14.11, 20.81], [0.0, 12.09, 20.81], [-2.02, 12.09, 20.81], [0.0, 10.08, 20.81], [0.11, 8.17, 22.8], [0.23, 11.97, 22.8], [0.03, 8.1, 24.87], [1.88, 12.0, 25.45], [0.14, 14.16, 24.45], [-0.09, 12.17, 24.72], [-2.03, 12.16, 24.52], [-0.09, 10.14, 25.01], [-0.41, 12.81, 26.62], [3.74, 11.81, 41.27], [1.05, 11.81, 39.33], [3.74, 11.81, 37.42], [1.05, 11.81, 35.54], [3.74, 11.81, 33.64], [1.11, 11.82, 31.76], [3.78, 11.85, 29.94], [1.19, 11.92, 27.99], [-1.63, 6.43, 41.27], [-4.32, 6.43, 39.33], [-1.63, 6.43, 37.42], [-4.32, 6.43, 35.54], [-1.64, 6.43, 33.64], [-4.33, 6.39, 31.81], [-1.68, 6.39, 29.93], [-4.22, 6.39, 27.95], [1.05, 9.12, 41.27], [-1.64, 9.12, 39.33], [1.05, 9.12, 37.42], [-1.64, 9.12, 35.54], [1.05, 9.12, 33.64], [-1.64, 9.11, 31.72], [1.1, 9.17, 29.81], [-1.66, 9.0, 28.0], [6.43, 9.12, 41.27], [3.74, 9.12, 39.33], [6.43, 9.12, 37.42], [3.74, 9.12, 35.54], [6.43, 9.12, 33.64], [3.75, 9.18, 31.76], [6.47, 9.16, 29.83], [3.85, 9.26, 27.99], [1.05, 3.74, 41.27], [-1.64, 3.74, 39.33], [1.05, 3.75, 37.42], [-1.64, 3.75, 35.54], [1.05, 3.75, 33.64], [-1.68, 3.74, 31.81], [0.95, 3.66, 29.98], [-1.68, 3.85, 27.95], [3.74, 6.43, 41.27], [1.05, 6.43, 39.33], [3.74, 6.43, 37.42], [1.05, 6.43, 35.54], [3.74, 6.43, 33.64], [1.04, 6.43, 31.72], [3.72, 6.55, 29.9], [0.93, 6.42, 28.0], [1.05, 14.49, 41.27], [6.43, 6.43, 39.33], [1.05, 14.5, 37.42], [6.43, 6.43, 35.54], [1.05, 14.5, 33.64], [6.44, 6.44, 31.64], [1.09, 14.54, 29.83], [6.42, 6.42, 27.74], [-4.32, 9.12, 41.27], [1.05, 1.06, 39.33], [-4.32, 9.12, 37.42], [1.05, 1.06, 35.54], [-4.32, 9.12, 33.64], [1.04, 1.05, 31.84], [-4.41, 9.02, 29.98], [1.01, 1.01, 27.85], [-1.63, 11.81, 41.27], [3.74, 3.74, 39.33], [-1.63, 11.81, 37.42], [3.74, 3.75, 35.54], [-1.64, 11.81, 33.64], [3.74, 3.75, 31.84], [-1.51, 11.79, 29.9], [3.74, 3.74, 28.43]], "largest_force_eV_per_A": 0.079}, "notes_on_the_results": {"warnings": ["ScF₃'s bare levels, and so the dipole, are those of its partly filled plane, and may be far from a real surface's. So may the line-up, where the crystals hardly bond."]}, "run_times": ["structure search with the learned potential PET-MAD and D3 (232 atoms): 458 s on 16 vCPUs (AMD EPYC).", "r²SCAN+rVV10 potentials and edges of a bulk crystal in our DFT code (4 atoms): 6 s on 16 vCPUs (AMD EPYC).", "HSE06 band edges of a bulk crystal in our DFT code (4 atoms): 5 s on 16 vCPUs (AMD EPYC).", "r²SCAN+rVV10 relaxation of a slab in our DFT code, 5 runs (72 to 232 atoms): 53 to 1,845 s each on 16 vCPUs (AMD EPYC, Intel Xeon).", "r²SCAN+rVV10 single point of a slab in our DFT code, 3 runs (160 to 232 atoms): 191 to 913 s each on 60 vCPUs (Intel Xeon).", "r²SCAN+rVV10 single point of a slab in our DFT code, 2 runs (72 atoms): 111 to 160 s each on 16 vCPUs (AMD EPYC, Intel Xeon)."]}